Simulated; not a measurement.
{"title": "Ordered monolayers of R–SO₃H (R = phenyl) on bare anatase TiO₂(101)", "method": "Plane-wave PAW DFT in VASP 6.6.1, at 0 K with no vibrations. rev-vdW-DF2 relaxed the structures, and r²SCAN+rVV10, optB88-vdW and BEEF-vdW are single points on those. The three vdW-DFs use VASP's recommended PAW datasets at 500 eV, and r²SCAN+rVV10 harder ones at 600 eV. The single points have real-space projectors, a dipole correction and on a metal a finer mesh of k-points than the relaxations. Smearing is Gaussian, of 0.15 eV on a metal and otherwise 0.03, and energies are extrapolated to none. At each density, rigid molecules with extended chains were packed from random starts, the learned potential PET-MAD-S with D3 relaxed and varied the best of those, and DFT relaxed the lowest few. The free molecule is the lowest of up to four conformers, with its chain extended. A second search on the potential began from the lowest arrangements of the heads and their protons that it had found with ethyl tails.", "known_errors": "This kind of calculation missed our marks against measured monolayers, each of which was compared at its measured density, or else at the one with the lowest energy per molecule. For 33 layers the change of work function was off by 0.5 to 0.6 eV (69 to 87%, by the functional), mostly too negative, which is about as poor as guessing one value. Only 8 of those were measured from a clean face, and there rev-vdW-DF2 was off by 0.4 eV (56%). The tilts of 22 were off by 23° (109%), mostly too large. The thicknesses of 13 were off by 18%, and the densities of 18 by 19%, both mostly too small. The energies are unchecked. A second, harder search of 55 random layers found a packing over 0.1 eV lower for 3 of them, by up to 0.3 eV (16%). It moved their changes of work function, which depend strongly on the packing, by about 0.14 eV (12%) on average, and by up to 1.6 eV. Finer k-points moved 16 layers' energies by at most 0.02 eV (0.3% on average). The layer is a perfect crystal with at most three molecules in its cell, on a flat face. So small a cell can space the heads unevenly, which overstates a layer's crowding. A real layer has disordered chains, domains and pinholes, and may rebuild the face, as thiolates do on Cu, Ag and Au by binding adatoms. The search started from the stated form of the head, with acidic protons free to move, so another form may be lower. No barrier to forming the layer, or to its falling apart, was calculated. The energies leave out the entropy that a gas loses on binding, and any solvent, so they don't by themselves say which density forms. ", "face": {"name": "bare anatase TiO₂(101)", "made": "The slab was cut from the bulk crystal, with 4 corrugated layers, of which the lowest is held. Its back is bare and relaxed. It keeps the lattice constants of r²SCAN+rVV10, and was relaxed again in each layer's own cell."}, "molecule": {"formula": "C₆H₆O₃S", "smiles": "OS(=O)(=O)c1ccccc1", "R": "phenyl"}, "equation": "R–SO₃H → RSO₃* + H*", "notation": "* marks what is on the face, and a negative energy is downhill from the clean face and the gas. The H* is on one of the face's anions. A tilt is from the face's normal, and the thickness runs from the clean face's highest atom to each molecule's highest, both other than H, and is averaged over the cell's molecules. The change of work function is that of the vacuum level over the face, against that under the slab. It leaves out band bending.", "layers": [{"molecules_per_nm²": 5.17, "area_per_molecule_Å²": 19.3, "molecules_in_the_cell": 2, "k_points": "3×3", "energy_of_the_equation_per_molecule_eV": {"rev-vdW-DF2": -1.41, "r²SCAN+rVV10": -1.68, "optB88-vdW": -1.72, "BEEF-vdW": -0.68}, "energy_per_area_in_rev-vdW-DF2_eV_per_nm²": -7.3, "change_of_work_function_eV": {"rev-vdW-DF2": -1.35, "r²SCAN+rVV10": -1.27, "optB88-vdW": -1.35, "BEEF-vdW": -1.27}, "tilt_of_each_tail_degrees": [20, 20], "thickness_Å": 6.5, "each_molecule's_bonds_to_the_face_Å": ["O–Ti 1.95", "O–Ti 1.95"], "packings_relaxed_with_the_potential": 476, "DFT's_other_packings_above_it_eV_per_molecule": [0.13, 0.14]}, {"molecules_per_nm²": 3.45, "area_per_molecule_Å²": 29.0, "molecules_in_the_cell": 2, "k_points": "2×3", "energy_of_the_equation_per_molecule_eV": {"rev-vdW-DF2": -1.92, "r²SCAN+rVV10": -2.14, "optB88-vdW": -2.21, "BEEF-vdW": -1.5}, "energy_per_area_in_rev-vdW-DF2_eV_per_nm²": -6.6, "change_of_work_function_eV": {"rev-vdW-DF2": -1.16, "r²SCAN+rVV10": -1.12, "optB88-vdW": -1.16, "BEEF-vdW": -1.06}, "tilt_of_each_tail_degrees": [48, 32], "thickness_Å": 5.8, "each_molecule's_bonds_to_the_face_Å": ["O–Ti 1.99", "O–Ti 2.12, O–Ti 2.12"], "packings_relaxed_with_the_potential": 464, "DFT's_other_packings_above_it_eV_per_molecule": [0.04, 0.29]}, {"molecules_per_nm²": 2.58, "area_per_molecule_Å²": 38.7, "molecules_in_the_cell": 1, "k_points": "3×3", "energy_of_the_equation_per_molecule_eV": {"rev-vdW-DF2": -1.97, "r²SCAN+rVV10": -2.25, "optB88-vdW": -2.23, "BEEF-vdW": -1.51}, "energy_per_area_in_rev-vdW-DF2_eV_per_nm²": -5.1, "change_of_work_function_eV": {"rev-vdW-DF2": -1.49, "r²SCAN+rVV10": -1.48, "optB88-vdW": -1.5, "BEEF-vdW": -1.4}, "tilt_of_each_tail_degrees": [43], "thickness_Å": 5.5, "each_molecule's_bonds_to_the_face_Å": ["O–Ti 2.11, O–Ti 2.15"], "packings_relaxed_with_the_potential": 211, "DFT's_other_packings_above_it_eV_per_molecule": [0.05, 0.18]}], "between_the_densities": {"molecules_per_nm²_with_the_lowest_energy_per_molecule": {"rev-vdW-DF2": 2.58, "r²SCAN+rVV10": 2.58, "optB88-vdW": 2.58, "BEEF-vdW": 2.58}, "one_density_is_within_0.05_eV_of_the_lowest_in_every_method": true, "energy_of_each_added_molecule_eV": {"from 2.58 to 3.45 per nm²": {"rev-vdW-DF2": -1.8, "r²SCAN+rVV10": -1.8, "optB88-vdW": -2.1, "BEEF-vdW": -1.5}, "from 3.45 to 5.17 per nm²": {"rev-vdW-DF2": -0.4, "r²SCAN+rVV10": -0.8, "optB88-vdW": -0.7, "BEEF-vdW": 1.0}}, "note": "An added molecule's energy is a small difference between two layers, which magnifies their errors several times."}, "structure_of_one_layer": {"molecules_per_nm²": 5.17, "cell_Å": [[1.888, 5.124, 0.0], [-7.55, 0.0, 0.0], [0.0, 0.0, 36.0]], "atoms_Å": ["O -3.78 1.53 1.00 held", "Ti -3.78 3.12 1.88 held", "O -5.66 3.63 1.66 held", "O -3.78 5.08 2.40 held", "Ti -3.78 0.34 2.41 held", "O -3.78 2.17 3.38 held", "O -5.66 5.04 4.48", "Ti 0.00 1.65 5.32", "O -5.66 2.07 5.40", "O 0.00 3.57 5.99", "Ti -5.66 3.93 6.09", "O 0.00 0.64 6.89", "O -5.66 3.56 8.05", "Ti 0.00 0.25 8.81", "O -5.66 0.65 8.93", "O 0.01 2.12 9.57", "Ti -5.66 2.49 9.69", "O -5.66 4.34 10.41", "O -5.65 2.18 11.64", "Ti -5.66 4.04 12.32", "O -0.00 4.44 12.41", "O -0.00 0.73 13.16", "Ti -5.69 1.13 13.29", "O -5.67 2.96 13.97", "O -0.00 1.53 1.00 held", "Ti -0.00 3.12 1.88 held", "O -1.89 3.63 1.66 held", "O -0.00 5.08 2.40 held", "Ti -0.00 0.34 2.41 held", "O -0.00 2.17 3.38 held", "O -1.89 5.04 4.48", "Ti -3.77 1.65 5.32", "O -1.89 2.07 5.40", "O -3.77 3.57 5.99", "Ti -1.88 3.93 6.09", "O -3.77 0.64 6.89", "O -1.88 3.56 8.05", "Ti -3.77 0.25 8.81", "O -1.88 0.65 8.93", "O -3.77 2.12 9.57", "Ti -1.88 2.49 9.70", "O -1.89 4.34 10.41", "O -1.87 2.18 11.64", "Ti -1.88 4.04 12.32", "O -3.78 4.44 12.41", "O -3.78 0.73 13.16", "Ti -1.91 1.13 13.29", "O -1.90 2.96 13.97", "O -9.44 0.43 15.12", "S -8.47 0.42 16.30", "O -7.76 -0.86 16.25", "O -7.74 1.67 16.30", "C -9.31 0.37 17.87", "C -9.56 1.57 18.53", "C -10.04 1.54 19.84", "C -10.27 0.32 20.48", "C -10.03 -0.87 19.79", "C -9.56 -0.85 18.48", "H -9.37 2.51 18.02", "H -10.22 2.47 20.37", "H -10.64 0.30 21.51", "H -10.22 -1.82 20.28", "H -9.37 -1.77 17.93", "O -3.96 1.67 16.30", "S -4.70 0.42 16.30", "O -5.66 0.43 15.12", "O -3.99 -0.86 16.25", "C -5.54 0.37 17.87", "C -5.78 -0.85 18.48", "C -6.26 -0.87 19.79", "C -6.49 0.32 20.48", "C -6.26 1.54 19.84", "C -5.78 1.57 18.53", "H -5.60 -1.77 17.93", "H -6.45 -1.82 20.28", "H -6.87 0.30 21.50", "H -6.45 2.47 20.37", "H -5.59 2.51 18.02", "H -5.73 3.37 14.90", "H -1.96 3.37 14.90"]}, "run_times": ["rev-vdW-DF2 relaxation of a molecule in VASP, with the learned potential PET-MAD-S choosing the steps (16 atoms): 421 s on 32 vCPUs (Intel Xeon).", "single points of a molecule in VASP, in rev-vdW-DF2, optB88-vdW, BEEF-vdW (16 atoms): 269 s on 32 vCPUs (AMD EPYC).", "single points of a molecule in VASP, in r²SCAN+rVV10 (16 atoms): 225 s on 32 vCPUs (AMD EPYC).", "search over packings with the learned potential PET-MAD-S and D3, 12 runs (72 to 104 atoms): 463 to 1,532 s each on 32 vCPUs (AMD EPYC, Intel Xeon).", "rev-vdW-DF2 relaxation in VASP, with the learned potential PET-MAD-S choosing the steps, 12 runs (64 to 104 atoms): 523 to 1,923 s each on 32 vCPUs (AMD EPYC, Intel Xeon).", "rev-vdW-DF2 relaxation in VASP, with the learned potential PET-MAD-S choosing the steps, 3 runs (48 atoms): 684 to 976 s each on 16 vCPUs (AMD EPYC).", "single points in VASP, in rev-vdW-DF2, optB88-vdW, BEEF-vdW, 4 runs (64 to 104 atoms): 424 to 786 s each on 32 vCPUs (AMD EPYC, Intel Xeon).", "single points in VASP, in r²SCAN+rVV10, 5 runs (48 to 104 atoms): 974 to 1,668 s each on 32 vCPUs (AMD EPYC).", "single points in VASP, in rev-vdW-DF2, with spin, 3 runs (64 to 104 atoms): 429 to 724 s each on 32 vCPUs (AMD EPYC).", "single points in VASP, in rev-vdW-DF2, optB88-vdW, BEEF-vdW (48 atoms): 740 s on 16 vCPUs (AMD EPYC).", "search over packings with the learned potential PET-MAD-S and D3, 6 runs (60 to 64 atoms): 236 to 616 s each on 16 vCPUs (AMD EPYC, Intel Xeon)."]}